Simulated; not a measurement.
{"material": "amorphous Si₇₂Mg₂₈ oxide", "family": "silicate, aluminate and oxynitride glasses", "design": {"Al": 0, "Mg": 28, "Sr": 0, "La": 0, "Y": 0, "Sc": 0, "Ta": 0, "Ti": 0, "nitrogen": 0}, "nominal_atomic_percent": {"Si": 26.47, "Mg": 10.29, "O": 63.23}, "method": "One small cell of this glass, which a learned potential quenched from the melt. r²SCAN in the DFT code relaxed the atoms without spin, in a cell whose volume the potential had set, and HSE06 was run on the result. A gap lies between a cell's highest filled and lowest empty levels at Γ, so tail and defect states count. The formation energy is from the elements' crystals and O₂ and N₂ molecules, with no correction. The quench is many orders of magnitude faster than any real melt's, and the glass has no hydrogen or pores, so a deposited film may be denser or lighter. This composition may crystallise or unmix when it is really melted.", "check_against_measurements": "None of these values has been checked against measurements.", "atoms_in_the_cell": {"Mg": 8, "O": 50, "Si": 21}, "shows_crystalline_order": false, "formation_energy_ev_per_atom": -2.908, "r2scan_gap_ev": 4.536, "hse06_gap_ev": 5.64, "relaxation": {"converged": true, "steps": 6, "energy_change_ev": -0.117, "largest_force_left_ev_per_angstrom": 0.038}, "structure_from_the_learned_potential": {"cubic_cell_side_angstrom": 10.353, "positions_angstrom": {"Mg": [[1.329, 8.945, 2.776], [1.183, 3.432, 9.048], [7.763, 6.188, 2.306], [0.048, 1.647, 3.4], [2.713, 0.902, 9.0], [8.841, 3.863, 0.846], [0.426, 6.158, 0.41], [0.489, 2.693, 5.786]], "O": [[4.396, 1.063, 5.316], [3.854, 5.848, 4.309], [4.987, 0.48, 9.482], [4.206, 0.912, 1.58], [6.83, 1.926, 5.041], [4.601, 5.359, 0.263], [9.706, 5.421, 2.054], [8.752, 5.804, 4.364], [2.586, 9.783, 6.143], [5.298, 2.922, 0.243], [9.397, 4.707, 9.523], [6.193, 1.226, 7.399], [4.879, 3.301, 6.499], [8.16, 0.446, 3.246], [6.852, 7.102, 5.755], [6.05, 6.607, 2.949], [9.799, 2.352, 1.484], [1.176, 5.793, 4.05], [1.388, 7.721, 1.164], [9.441, 1.322, 5.26], [7.439, 9.732, 5.444], [10.231, 3.568, 4.074], [6.786, 0.969, 1.093], [2.303, 7.112, 6.015], [7.992, 8.986, 1.274], [5.874, 8.997, 7.423], [5.817, 9.596, 2.804], [1.901, 4.99, 10.046], [8.099, 4.988, 6.894], [9.653, 0.246, 10.213], [10.176, 6.31, 7.724], [2.686, 2.589, 7.888], [3.784, 8.651, 1.388], [1.364, 1.839, 10.095], [3.766, 5.015, 8.16], [8.42, 8.253, 7.303], [3.185, 7.209, 9.574], [6.329, 4.803, 4.819], [4.99, 4.182, 2.607], [9.452, 8.055, 9.586], [0.631, 8.704, 7.329], [2.274, 9.629, 9.772], [1.775, 1.562, 4.701], [0.019, 3.645, 7.419], [0.821, 0.33, 2.061], [0.738, 8.687, 4.567], [3.203, 9.886, 3.589], [2.466, 4.405, 5.959], [7.433, 9.907, 9.208], [7.116, 4.693, 1.115]], "Si": [[7.114, 8.523, 6.435], [7.195, 10.146, 2.148], [0.308, 1.166, 0.76], [2.61, 8.344, 0.244], [8.636, 9.381, 10.154], [6.122, 10.303, 8.371], [5.534, 4.326, 1.071], [3.469, 3.791, 7.133], [1.511, 8.551, 5.949], [5.562, 1.904, 6.051], [7.527, 5.642, 5.499], [2.926, 0.485, 4.951], [9.422, 4.862, 7.887], [9.801, 7.85, 7.965], [4.27, 9.824, 2.357], [5.331, 1.356, 0.51], [10.11, 5.093, 3.648], [5.287, 5.415, 3.674], [2.453, 5.805, 5.08], [3.352, 5.611, 9.621], [7.998, 0.789, 4.86]]}}, "structure_relaxed_by_dft": {"cubic_cell_side_angstrom": 10.353, "positions_angstrom": {"Mg": [[1.323, 8.93, 2.743], [1.221, 3.41, 9.032], [7.755, 6.097, 2.349], [0.152, 1.682, 3.406], [2.66, 0.847, 8.913], [8.818, 3.816, 0.851], [0.463, 6.037, 0.457], [0.503, 2.69, 5.809]], "O": [[4.439, 1.025, 5.331], [3.857, 5.882, 4.322], [4.978, 0.482, 9.453], [4.16, 0.857, 1.545], [6.868, 1.942, 5.03], [4.6, 5.362, 0.312], [9.694, 5.396, 2.086], [8.743, 5.812, 4.378], [2.584, 9.813, 6.166], [5.221, 2.91, 0.264], [9.403, 4.708, 9.562], [6.204, 1.27, 7.394], [4.876, 3.299, 6.454], [8.13, 0.431, 3.225], [6.809, 7.128, 5.719], [6.051, 6.584, 2.932], [9.889, 2.394, 1.508], [1.172, 5.815, 4.067], [1.319, 7.691, 1.099], [9.482, 1.29, 5.215], [7.452, 9.761, 5.466], [10.23, 3.578, 4.116], [6.752, 0.983, 1.078], [2.293, 7.135, 6.032], [7.991, 9.033, 1.232], [5.876, 9.022, 7.422], [5.789, 9.559, 2.742], [1.933, 4.932, 10.059], [8.124, 5.054, 6.921], [9.653, 0.325, 10.238], [10.222, 6.326, 7.803], [2.672, 2.556, 7.818], [3.657, 8.61, 1.43], [1.404, 1.822, 10.079], [3.798, 4.945, 8.194], [8.406, 8.195, 7.284], [3.17, 7.169, 9.561], [6.337, 4.82, 4.834], [4.969, 4.176, 2.652], [9.455, 8.152, 9.554], [0.596, 8.744, 7.29], [2.254, 9.581, 9.717], [1.825, 1.595, 4.716], [0.014, 3.666, 7.441], [0.862, 0.335, 2.059], [0.763, 8.718, 4.549], [3.206, 9.888, 3.606], [2.462, 4.438, 5.987], [7.463, 9.988, 9.166], [7.091, 4.613, 1.155]], "Si": [[7.102, 8.533, 6.435], [7.161, 10.148, 2.12], [0.36, 1.19, 0.779], [2.564, 8.303, 0.206], [8.651, 9.461, 10.13], [6.125, 10.336, 8.35], [5.499, 4.296, 1.116], [3.477, 3.777, 7.116], [1.511, 8.579, 5.938], [5.589, 1.913, 6.022], [7.522, 5.673, 5.525], [2.954, 0.495, 4.959], [9.439, 4.889, 7.927], [9.8, 7.871, 7.963], [4.226, 9.789, 2.346], [5.282, 1.339, 0.499], [10.114, 5.094, 3.684], [5.282, 5.426, 3.692], [2.45, 5.827, 5.1], [3.37, 5.575, 9.634], [8.029, 0.793, 4.835]]}}, "run_times": ["a learned potential's quench at 7 K/ps in LAMMPS, 4 melts to a run, 4 runs (400 atoms): 3,998 to 4,790 s each on 4 vCPUs (AMD EPYC).", "a learned potential's quench of 6 small cells in LAMMPS (79 atoms): 250 s on 4 vCPUs (AMD EPYC).", "r²SCAN relaxation, 6 runs (79 to 81 atoms): 26 to 61 s each on 16 vCPUs (AMD EPYC, Intel Xeon).", "r²SCAN single point, 6 runs (79 to 81 atoms): 5 to 13 s each on 16 vCPUs (AMD EPYC, Intel Xeon).", "HSE06 single point, 6 runs (79 to 81 atoms): 13 to 28 s each on 16 vCPUs (AMD EPYC, Intel Xeon)."]}